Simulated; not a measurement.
{"material": "amorphous Si₆₀Y₂₄Al₁₆ oxide", "family": "silicate, aluminate and oxynitride glasses", "design": {"Al": 16, "Mg": 0, "Sr": 0, "La": 0, "Y": 24, "Sc": 0, "Ta": 0, "Ti": 0, "nitrogen": 0}, "nominal_atomic_percent": {"Si": 21.43, "Y": 8.57, "Al": 5.71, "O": 64.29}, "method": "One small cell of this glass, which a learned potential quenched from the melt. r²SCAN in the DFT code relaxed the atoms without spin, in a cell whose volume the potential had set, and HSE06 was run on the result. A gap lies between a cell's highest filled and lowest empty levels at Γ, so tail and defect states count. The formation energy is from the elements' crystals and O₂ and N₂ molecules, with no correction. The quench is many orders of magnitude faster than any real melt's, and the glass has no hydrogen or pores, so a deposited film may be denser or lighter. This composition may crystallise or unmix when it is really melted.", "check_against_measurements": "None of these values has been checked against measurements.", "atoms_in_the_cell": {"Al": 4, "O": 52, "Si": 17, "Y": 8}, "shows_crystalline_order": false, "formation_energy_ev_per_atom": -3.18, "r2scan_gap_ev": 4.743, "hse06_gap_ev": 5.844, "relaxation": {"converged": true, "steps": 7, "energy_change_ev": -0.097, "largest_force_left_ev_per_angstrom": 0.055}, "structure_from_the_learned_potential": {"cubic_cell_side_angstrom": 10.458, "positions_angstrom": {"Al": [[9.388, 5.699, 8.302], [0.89, 4.798, 3.673], [7.308, 1.522, 5.071], [3.598, 9.289, 7.709]], "O": [[6.588, 3.653, 8.513], [8.123, 7.064, 3.708], [2.707, 2.066, 1.018], [5.136, 6.801, 4.517], [8.962, 1.301, 4.582], [4.742, 4.208, 3.904], [1.054, 10.19, 10.141], [1.044, 0.673, 5.032], [3.785, 7.713, 2.354], [4.996, 1.591, 9.261], [6.269, 9.219, 3.219], [9.696, 4.779, 3.162], [1.941, 4.375, 0.061], [8.626, 6.993, 9.189], [9.141, 6.68, 1.35], [1.194, 7.585, 10.126], [2.256, 8.153, 7.572], [0.054, 2.897, 0.963], [7.22, 9.835, 8.342], [8.341, 5.036, 7.111], [9.835, 6.99, 5.657], [6.144, 3.007, 0.703], [1.057, 4.588, 5.44], [8.685, 1.966, 9.988], [7.184, 2.862, 6.072], [6.464, 0.168, 5.797], [0.574, 1.982, 8.922], [2.469, 8.477, 4.457], [2.396, 3.878, 7.879], [1.538, 6.415, 3.413], [3.036, 6.186, 8.991], [1.261, 8.69, 2.001], [9.546, 9.264, 4.499], [3.862, 9.675, 9.359], [7.26, 5.1, 2.246], [2.766, 2.623, 5.646], [5.102, 8.844, 6.901], [0.61, 6.273, 7.894], [2.939, 0.307, 6.946], [1.887, 3.692, 2.756], [7.531, 8.294, 6.042], [9.716, 0.018, 6.861], [4.923, 0.437, 1.724], [9.74, 4.388, 9.385], [6.487, 1.594, 3.438], [7.464, 0.437, 1.34], [3.64, 0.665, 4.344], [9.479, 8.932, 0.259], [6.906, 8.017, 0.572], [3.342, 5.338, 5.883], [5.805, 4.994, 6.337], [4.354, 4.096, 9.679]], "Si": [[2.552, 1.002, 5.509], [2.93, 4.616, 9.251], [6.687, 9.423, 6.863], [8.441, 7.602, 0.189], [1.637, 3.264, 1.219], [8.627, 5.858, 2.662], [2.287, 7.809, 2.944], [4.842, 5.3, 5.084], [8.741, 7.925, 5.006], [9.943, 0.216, 5.277], [5.6, 3.057, 9.639], [0.683, 8.867, 0.501], [10.02, 2.897, 9.785], [6.348, 0.208, 2.482], [1.725, 7.089, 8.715], [7.032, 4.14, 7.004], [2.366, 4.048, 6.25]], "Y": [[5.903, 7.006, 2.414], [2.667, 1.107, 9.462], [7.989, 2.684, 1.638], [5.837, 10.141, 10.154], [4.18, 2.336, 2.861], [9.476, 0.157, 8.94], [1.42, 6.964, 5.742], [4.604, 9.063, 4.626]]}}, "structure_relaxed_by_dft": {"cubic_cell_side_angstrom": 10.458, "positions_angstrom": {"Al": [[9.391, 5.711, 8.297], [0.844, 4.801, 3.683], [7.323, 1.532, 5.082], [3.621, 9.285, 7.73]], "O": [[6.583, 3.639, 8.517], [8.104, 7.087, 3.688], [2.71, 2.093, 1.015], [5.118, 6.777, 4.488], [8.99, 1.33, 4.621], [4.754, 4.152, 3.941], [1.06, 10.216, 10.159], [1.06, 0.614, 5.044], [3.76, 7.629, 2.252], [4.994, 1.567, 9.29], [6.261, 9.227, 3.202], [9.652, 4.773, 3.161], [1.912, 4.381, 0.057], [8.654, 7.02, 9.19], [9.159, 6.666, 1.343], [1.203, 7.617, 10.096], [2.287, 8.15, 7.559], [0.046, 2.897, 0.961], [7.225, 9.835, 8.353], [8.331, 5.043, 7.126], [9.823, 6.978, 5.627], [6.138, 3.027, 0.69], [1.025, 4.593, 5.449], [8.681, 2.011, 9.959], [7.176, 2.875, 6.072], [6.502, 0.149, 5.79], [0.588, 1.987, 8.935], [2.527, 8.453, 4.418], [2.356, 3.914, 7.88], [1.516, 6.413, 3.422], [3.054, 6.202, 9.011], [1.263, 8.67, 1.998], [9.515, 9.276, 4.512], [3.859, 9.657, 9.384], [7.229, 5.145, 2.23], [2.72, 2.608, 5.689], [5.117, 8.857, 6.909], [0.626, 6.285, 7.88], [2.931, 0.298, 6.984], [1.86, 3.704, 2.76], [7.536, 8.273, 6.055], [9.731, 10.452, 6.874], [4.936, 0.449, 1.72], [9.752, 4.413, 9.399], [6.504, 1.582, 3.441], [7.475, 0.446, 1.335], [3.661, 0.664, 4.396], [9.49, 8.949, 0.276], [6.933, 8.032, 0.57], [3.331, 5.315, 5.856], [5.805, 5.019, 6.356], [4.306, 4.038, 9.659]], "Si": [[2.548, 0.99, 5.543], [2.904, 4.628, 9.254], [6.715, 9.42, 6.869], [8.468, 7.607, 0.197], [1.621, 3.271, 1.224], [8.602, 5.875, 2.653], [2.301, 7.776, 2.921], [4.847, 5.283, 5.091], [8.73, 7.923, 4.992], [9.942, 0.212, 5.29], [5.588, 3.042, 9.625], [0.689, 8.878, 0.504], [10.032, 2.92, 9.776], [6.359, 0.216, 2.473], [1.748, 7.099, 8.701], [7.022, 4.148, 7.013], [2.338, 4.057, 6.25]], "Y": [[5.881, 7.006, 2.37], [2.683, 1.11, 9.457], [7.975, 2.675, 1.59], [5.852, 10.123, 10.139], [4.182, 2.323, 2.875], [9.498, 0.176, 8.947], [1.408, 6.974, 5.729], [4.653, 9.05, 4.651]]}}, "run_times": ["a learned potential's quench at 7 K/ps in LAMMPS, 4 melts to a run, 4 runs (398 to 403 atoms): 4,200 to 4,607 s each on 4 vCPUs (AMD EPYC).", "a learned potential's quench of 6 small cells in LAMMPS (81 atoms): 206 s on 4 vCPUs (AMD EPYC).", "r²SCAN relaxation, 6 runs (79 to 81 atoms): 22 to 106 s each on 16 vCPUs (AMD EPYC, Intel Xeon).", "r²SCAN single point, 6 runs (79 to 81 atoms): 7 to 28 s each on 16 vCPUs (AMD EPYC, Intel Xeon).", "HSE06 single point, 6 runs (79 to 81 atoms): 11 to 51 s each on 16 vCPUs (AMD EPYC, Intel Xeon)."]}